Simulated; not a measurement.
{"formula": "ZnAl4O7", "space_group": "C2/c", "property": "elastic stiffness", "method": {"name": "r²SCAN, from the stresses under strains of about 1% with the atoms relaxed, at 0 K", "program": "dft", "known_error": "In our tests of r²SCAN on semiconductors and insulators without moments, the bulk modulus was typically 6% from the measured one (167 crystals), and the shear modulus 4%, mostly too high (57)."}, "notes": ["The constants are the independent ones, in Voigt's notation, with x along a and y in the plane of a and b.", "The first three moduli are a polycrystal's, as Hill's means of Reuss's and Voigt's bounds, and they give the sound speeds and the Debye temperature. The hydrostatic bulk modulus is a single crystal's, in the limit of zero pressure. The minimum conductivity is Cahill's estimate of what vibrations alone would carry in the same solid fully disordered, at high temperature, and isn't the crystal's.", "An elastically stable crystal can still have unstable vibrations.", "The remaining notes are on the crystal's structure and ground state.", "The gap in r²SCAN is typically 20 to 30% too narrow, by our tests."], "caution": "Some of these results are doubtful; see the notes after them.", "values": {"bulk_modulus_GPa": 146, "shear_modulus_GPa": 51.4, "young_modulus_GPa": 138, "poisson_ratio": 0.34, "elastically_stable": true, "elastic_constants_GPa": {"C11": 213, "C12": 79.5, "C13": 120, "C22": 210, "C23": 150, "C33": 234, "C44": 88.6, "C55": 83.7, "C66": 31.3, "C15": 25.2, "C25": 11.2, "C35": -24.3, "C46": 20.9}, "density_g_per_cm3": 3.48, "hydrostatic_bulk_modulus_GPa": 141, "bulk_modulus_bounds_GPa": [141, 151], "shear_modulus_bounds_GPa": [41.7, 61.1], "universal_anisotropy_index": 2.4, "bulk_over_shear_modulus": 2.84, "young_moduli_along_x_y_z_GPa": [132, 104, 84.6], "linear_compressibilities_along_x_y_z_per_TPa": [3.55, 3.45, 0.07], "longitudinal_sound_speed_km_per_s": 7.85, "transverse_sound_speed_km_per_s": 3.84, "mean_sound_speed_km_per_s": 4.32, "debye_temperature_K": 572, "minimum_lattice_thermal_conductivity_W_per_m_K": 1.7}, "structure": {"cell": {"a": 12.597, "b": 8.923, "c": 5.134, "beta": 109.3}, "sites": [["Zn", "4e", 0, 0.18, 0.25], ["Al", "8f", 0.1127, 0.4368, 0.6646], ["Al", "8f", 0.1564, 0.087, 0.8236], ["O", "4e", 0, 0.4706, 0.25], ["O", "8f", 0.108, 0.2434, 0.61], ["O", "8f", 0.1091, 0.0705, 0.1068], ["O", "8f", 0.1957, 0.4419, 0.0324]], "relaxed_in": "r²SCAN", "starting_structure": "a guess, made by putting other elements into another crystal's structure, and relaxing or resizing it with learned potentials"}, "ground_state": {"method": "r²SCAN", "program": "dft", "energy_above_hull_meV_per_atom": 88, "magnetic_order": "none"}, "notes_on_the_results": {"notes": ["The crystal is so anisotropic that its polycrystal's shear modulus, and what follows from that, is only a rough guide."]}, "run_times": {"this_property": ["r²SCAN relaxation in a fixed cell for the elastic constants, 9 runs (24 atoms, 75 k-points): from 9 s (1 step) to 30 s (5 steps) on 16 vCPUs (AMD EPYC), summing to 2.6 min."]}}